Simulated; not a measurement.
{"material": "Al3Lu", "structure_type": "L12", "space_group": "Pm-3m (221)", "method": "Plane-wave PAW DFT, on a perfect, fully ordered crystal. r²SCAN, PBEsol and RPBE each relaxed it at 0 K within its space group, and searched its primitive cell for a lower electronic or magnetic state. Each keeps its own lattice. The main method is r²SCAN, whose lattice and moments any further method takes, with no such search. Spin–orbit coupling is left out unless it's named. The values are thermal means at 295 K over the interpolated bands' Fermi surface, of both spins. ρλ is the resistivity times the mean free path if every state has the same path, and at equal specularity and reflection a lower one usually means that walls and grain boundaries cost less. Its mean is that of the mean conductivity. The ballistic conductance is per area of the named plane. Sheets are counted in the double-zone scheme where the space group sticks bands together. These values have no lab check of their own.", "conventional_cell_by_method": {"r²SCAN": {"a_A": 4.1599}, "PBEsol": {"a_A": 4.1444}, "RPBE": {"a_A": 4.2226}}, "primitive_cell_in_r²SCAN": {"vectors_A": [[4.1599, 0.0, 0.0], [0.0, 4.1599, 0.0], [0.0, 0.0, 4.1599]], "fractional_sites": [["Lu", 0.0, 0.0, 0.0], ["Al", 0.0, 0.5, 0.5], ["Al", 0.5, 0.5, 0.0], ["Al", 0.5, 0.0, 0.5]]}, "by_method": {"r²SCAN": {"rho_lambda_1e-16_ohm_m2": 13.2, "ballistic_conductance_1e15_S_m2": {"(001)": 0.575, "(110)": 0.569, "(111)": 0.544, "mean over all planes": 0.566}, "area_of_both_spins_per_A2": 23.1, "mean_speed_1e5_m_s": 10.5, "states_per_eV_and_atom": 0.277}, "PBEsol": {"rho_lambda_1e-16_ohm_m2": 12.6, "ballistic_conductance_1e15_S_m2": {"(001)": 0.602, "(110)": 0.598, "(111)": 0.574, "mean over all planes": 0.595}, "area_of_both_spins_per_A2": 24.3, "mean_speed_1e5_m_s": 9.58, "states_per_eV_and_atom": 0.324}, "RPBE": {"rho_lambda_1e-16_ohm_m2": 12.5, "ballistic_conductance_1e15_S_m2": {"(001)": 0.607, "(110)": 0.604, "(111)": 0.584, "mean over all planes": 0.601}, "area_of_both_spins_per_A2": 24.5, "mean_speed_1e5_m_s": 9.27, "states_per_eV_and_atom": 0.362}, "r²SCAN with spin–orbit coupling": {"rho_lambda_1e-16_ohm_m2": 13.3, "ballistic_conductance_1e15_S_m2": {"(001)": 0.572, "(110)": 0.566, "(111)": 0.541, "mean over all planes": 0.563}, "area_of_both_spins_per_A2": 23.0, "mean_speed_1e5_m_s": 10.4, "states_per_eV_and_atom": 0.281}, "LAK": {"rho_lambda_1e-16_ohm_m2": 13.3, "ballistic_conductance_1e15_S_m2": {"(001)": 0.573, "(110)": 0.566, "(111)": 0.541, "mean over all planes": 0.563}, "area_of_both_spins_per_A2": 23.0, "mean_speed_1e5_m_s": 10.8, "states_per_eV_and_atom": 0.263}, "TASK": {"rho_lambda_1e-16_ohm_m2": 13.8, "ballistic_conductance_1e15_S_m2": {"(001)": 0.555, "(110)": 0.548, "(111)": 0.521, "mean over all planes": 0.545}, "area_of_both_spins_per_A2": 22.2, "mean_speed_1e5_m_s": 11.5, "states_per_eV_and_atom": 0.236}, "HSE06": {"rho_lambda_1e-16_ohm_m2": 13.2, "ballistic_conductance_1e15_S_m2": {"(001)": 0.577, "(110)": 0.571, "(111)": 0.546, "mean over all planes": 0.568}, "area_of_both_spins_per_A2": 23.2, "mean_speed_1e5_m_s": 11.4, "states_per_eV_and_atom": 0.258}}, "mean_rho_lambda": {"range_across_methods_as_percent_of_their_mean": 9.8, "over_copper's_in_the_same_functional": {"r²SCAN": 2.02, "PBEsol": 1.93, "RPBE": 1.8, "r²SCAN with spin–orbit coupling": 2.02, "LAK": 2.02, "TASK": 2.09, "HSE06": 2.0}}, "sheets_in_r²SCAN_at_0_K_with_at_least_1_percent_of_the_area": [{"copies": 1, "form": "open", "percent_of_the_area": 65.0, "mean_speed_1e5_m_s": 8.48}, {"copies": 1, "form": "closed, around electrons", "percent_of_the_area": 34.0, "mean_speed_1e5_m_s": 14.5}], "percent_of_the_projected_states_within_0.1_eV_of_the_Fermi_level_in_r²SCAN": {"Lu s": 2, "Lu p": 1, "Lu d": 39, "Al s": 9, "Al p": 46, "Al d": 3}, "run_times": ["r²SCAN relaxation of the crystal, with a search for lower electronic states, in the DFT code (4 atoms): 17 s on 16 vCPUs (AMD EPYC).", "PBEsol relaxation of the crystal, with a search for lower electronic states, in the DFT code (4 atoms): 15 s on 32 vCPUs (AMD EPYC).", "RPBE relaxation of the crystal, with a search for lower electronic states, in the DFT code (4 atoms): 17 s on 32 vCPUs (AMD EPYC).", "r²SCAN Fermi surface, in the DFT code (4 atoms): 9 s on 16 vCPUs (AMD EPYC).", "PBEsol Fermi surface, in the DFT code (4 atoms): 7 s on 16 vCPUs (AMD EPYC).", "RPBE Fermi surface, in the DFT code (4 atoms): 7 s on 16 vCPUs (AMD EPYC).", "r²SCAN with spin–orbit coupling Fermi surface, in the DFT code (4 atoms): 14 s on 16 vCPUs (Intel Xeon).", "LAK Fermi surface, in the DFT code (4 atoms): 10 s on 16 vCPUs (AMD EPYC).", "TASK Fermi surface, in the DFT code (4 atoms): 9 s on 16 vCPUs (AMD EPYC).", "HSE06 Fermi surface, in the DFT code (4 atoms): 14 s on 16 vCPUs (AMD EPYC)."]}